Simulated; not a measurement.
{"series": "Adsorption of compounds of Mo on Ru(0001), with a quarter layer of O in hcp hollows (2×2)", "what_changes": "the ligands", "about": "These values are gathered from the members' own records, and the series may have further members that aren't given here. A pair of members is compared in the methods that have both. The methods disagree on it if two put it in opposite orders, each by more than any stated margin, and it's otherwise too close to tell if one is within that margin. Signs are counted likewise. A percentage is null where the mean size is within the margin. Agreement between methods doesn't show that they're right.", "quantities": [{"quantity": "adsorption energy, in eV", "methods_and_checks": ["Plane-wave PAW DFT, with one adsorbate in a periodic slab's cell. A learned potential proposed the poses, r²SCAN+rVV10 relaxed the best, and the other functionals took its lowest structure, which they relaxed again on metals and left as it was elsewhere, so another form may be lower in them. Each value is for the lowest structure found in which the adsorbate stays whole, counted from the clean slab and the free adsorbate, and is negative for binding. A member that reacted in every start, or in effect in its lowest structure, is missing. Reactions weren't searched for and no barrier was calculated, so a member with no remark on a lower product may be only metastable too. Members can also differ in their cell, as each one's coverage shows, and unlike surfaces in their slab's thickness and in how fully they're ended."], "members": [{"member": "MoO2Cl2", "note": "1.0 per nm²; Mo bonded to the surface's O at 2.01 Å; the search also met a lower product of a reaction, at -2.73 eV in r²SCAN+rVV10; its class is unchecked against measurements; its own record has a doubt", "r²SCAN+rVV10": -2.51, "rev-vdW-DF2": -2.01, "vdW-DF2": -1.13}, {"member": "MoOCl4", "note": "1.0 per nm²; Mo bonded to the surface's O at 2.06 Å; the search also met a lower product of a reaction, at -4.28 eV in r²SCAN+rVV10; its class is unchecked against measurements", "r²SCAN+rVV10": -3.52, "rev-vdW-DF2": -3.04, "vdW-DF2": -2.14}, {"member": "MoCl5", "note": "1.0 per nm²; Mo bonded to the surface's O at 2.06 Å; the search also met a lower product of a reaction, at -5.03 eV in r²SCAN+rVV10; its class is unchecked against measurements", "r²SCAN+rVV10": -4.25, "rev-vdW-DF2": -3.67, "vdW-DF2": -2.62}, {"member": "MoF6", "note": "1.0 per nm²; F bonded to the surface's Ru at 2.12 Å; its class is unchecked against measurements", "r²SCAN+rVV10": -1.43, "rev-vdW-DF2": -0.92, "vdW-DF2": -1.17}, {"member": "Mo(C6H6)2", "note": "1.0 per nm²; Mo bonded to the surface's Ru at 2.26 Å, with 9 Mo–C bonds much stretched, with 1 Ru–O bond of the slab opened; the search also met a lower product of a reaction, at -2.84 eV in r²SCAN+rVV10; its class is unchecked against measurements; its own record has a doubt", "r²SCAN+rVV10": -2.01, "rev-vdW-DF2": -1.69}, {"member": "Mo(NMe2)4", "note": "1.0 per nm²; Mo bonded to the surface's Ru at 2.48 Å, with 1 Mo–N bond much stretched; its class is unchecked against measurements; its own record has a doubt", "r²SCAN+rVV10": -3.4, "rev-vdW-DF2": -2.96, "vdW-DF2": -1.84}, {"member": "Mo(NtBu)2(NMe2)2", "note": "0.6 per nm²; Mo bonded to the surface's Ru at 2.64 Å; its class is unchecked against measurements", "r²SCAN+rVV10": -3.35, "rev-vdW-DF2": -2.72, "vdW-DF2": -1.42}], "agreement": {"margin": 0.05, "all methods": {"on_each_member's_sign": {"agree": 7, "disagree": 0}, "on_each_pair's_order": {"agree": 19, "disagree": 0, "too_close_to_tell": 2}}, "rev-vdW-DF2 against r²SCAN+rVV10": {"on_each_member's_sign": {"agree": 7, "disagree": 0}, "on_each_pair's_order": {"agree": 20, "disagree": 0, "too_close_to_tell": 1}, "mean_difference": 0.494, "mean_absolute_difference_as_percent_of_the_mean_size": 16.9, "mean_absolute_difference_in_changes_between_members_as_percent_of_their_mean_size": 10.0}, "vdW-DF2 against r²SCAN+rVV10": {"on_each_member's_sign": {"agree": 6, "disagree": 0}, "on_each_pair's_order": {"agree": 13, "disagree": 0, "too_close_to_tell": 2}, "mean_difference": 1.36, "mean_absolute_difference_as_percent_of_the_mean_size": 44.1, "mean_absolute_difference_in_changes_between_members_as_percent_of_their_mean_size": 54.0}}}]}